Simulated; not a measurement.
{"title": "Ordered monolayers of R–PO(OH)₂ (R = undec-10-enyl) on bare monoclinic HfO₂(-111)", "method": "Plane-wave PAW DFT in VASP 6.6.1, at 0 K with no vibrations. rev-vdW-DF2 relaxed the structures, and r²SCAN+rVV10, optB88-vdW and BEEF-vdW are single points on those. The three vdW-DFs use VASP's recommended PAW datasets at 500 eV, and r²SCAN+rVV10 harder ones at 600 eV. The single points have real-space projectors, a dipole correction and on a metal a finer mesh of k-points than the relaxations. Smearing is Gaussian, of 0.15 eV on a metal and otherwise 0.03, and energies are extrapolated to none. At each density, rigid molecules with extended chains were packed from random starts, the learned potential PET-MAD-S with D3 relaxed and varied the best of those, and DFT relaxed the lowest few. The free molecule is the lowest of up to four conformers, with its chain extended. A second search on the potential began from the lowest arrangements of the heads and their protons that it had found with ethyl tails.", "known_errors": "This kind of calculation missed our marks against measured monolayers, each of which was compared at its measured density, or else at the one with the lowest energy per molecule. For 33 layers the change of work function was off by 0.5 to 0.6 eV (69 to 87%, by the functional), mostly too negative, which is about as poor as guessing one value. Only 8 of those were measured from a clean face, and there rev-vdW-DF2 was off by 0.4 eV (56%). The tilts of 22 were off by 23° (109%), mostly too large. The thicknesses of 13 were off by 18%, and the densities of 18 by 19%, both mostly too small. The energies are unchecked. A second, harder search of 55 random layers found a packing over 0.1 eV lower for 3 of them, by up to 0.3 eV (16%). It moved their changes of work function, which depend strongly on the packing, by about 0.14 eV (12%) on average, and by up to 1.6 eV. Finer k-points moved 16 layers' energies by at most 0.02 eV (0.3% on average). The layer is a perfect crystal with at most three molecules in its cell, on a flat face. So small a cell can space the heads unevenly, which overstates a layer's crowding. A real layer has disordered chains, domains and pinholes, and may rebuild the face, as thiolates do on Cu, Ag and Au by binding adatoms. The search started from the stated form of the head, with acidic protons free to move, so another form may be lower. No barrier to forming the layer, or to its falling apart, was calculated. The energies leave out the entropy that a gas loses on binding, and any solvent, so they don't by themselves say which density forms. ", "face": {"name": "bare monoclinic HfO₂(-111)", "made": "The slab was cut from the bulk crystal, with 3 trilayers, of which the lowest is held. Its back is bare and relaxed. It keeps the lattice constants of r²SCAN+rVV10, and was relaxed again in each layer's own cell."}, "molecule": {"formula": "C₁₁H₂₃O₃P", "smiles": "OP(=O)(O)CCCCCCCCCC=C", "R": "undec-10-enyl"}, "equation": "R–PO(OH)₂ → RPO₃H* + H*", "notation": "* marks what is on the face, and a negative energy is downhill from the clean face and the gas. The H* is on one of the face's anions. A tilt is from the face's normal, and the thickness runs from the clean face's highest atom to each molecule's highest, both other than H, and is averaged over the cell's molecules. The change of work function is that of the vacuum level over the face, against that under the slab. It leaves out band bending.", "layers": [{"molecules_per_nm²": 4.58, "area_per_molecule_Å²": 21.8, "molecules_in_the_cell": 2, "k_points": "3×3", "energy_of_the_equation_per_molecule_eV": {"rev-vdW-DF2": -3.34, "r²SCAN+rVV10": -3.66, "optB88-vdW": -3.77, "BEEF-vdW": -2.51}, "energy_per_area_in_rev-vdW-DF2_eV_per_nm²": -15.3, "change_of_work_function_eV": {"rev-vdW-DF2": -1.04, "r²SCAN+rVV10": -0.97, "optB88-vdW": -1.04, "BEEF-vdW": -0.93}, "tilt_of_each_tail_degrees": [16, 20], "thickness_Å": 15.4, "gauche_bonds_within_the_cell's_tails": 0, "each_molecule's_bonds_to_the_face_Å": ["O–Hf 2.18", "O–Hf 2.14, O–Hf 2.14"], "packings_relaxed_with_the_potential": 479, "DFT's_other_packings_above_it_eV_per_molecule": [0.06, 0.24], "doubts": ["Some of these results are doubtful; see the notes after them."], "notes_on_the_results": {"doubts": ["A proton has passed between the cell's heads, which hold 0 and 2 acidic H, so the equation gives only their average form."]}}, {"molecules_per_nm²": 2.29, "area_per_molecule_Å²": 43.7, "molecules_in_the_cell": 1, "k_points": "3×3", "energy_of_the_equation_per_molecule_eV": {"rev-vdW-DF2": -4.31, "r²SCAN+rVV10": -4.78, "optB88-vdW": -4.73, "BEEF-vdW": -3.58}, "energy_per_area_in_rev-vdW-DF2_eV_per_nm²": -9.9, "change_of_work_function_eV": {"rev-vdW-DF2": -1.13, "r²SCAN+rVV10": -1.08, "optB88-vdW": -1.12, "BEEF-vdW": -1.02}, "tilt_of_each_tail_degrees": [68], "thickness_Å": 8.3, "gauche_bonds_within_the_cell's_tails": 0, "each_molecule's_bonds_to_the_face_Å": ["O–Hf 2.12, O–Hf 2.14, O–Hf 2.22"], "packings_relaxed_with_the_potential": 240, "DFT's_other_packings_above_it_eV_per_molecule": [0.03, 0.11], "notes_on_the_results": {"doubts": ["Protons moved as it relaxed. In each cell the molecules have given 2 to the face, where by the equation they give 1. The values are of the relaxed structure."]}}], "between_the_densities": {"molecules_per_nm²_with_the_lowest_energy_per_molecule": {"rev-vdW-DF2": 2.29, "r²SCAN+rVV10": 2.29, "optB88-vdW": 2.29, "BEEF-vdW": 2.29}, "one_density_is_within_0.05_eV_of_the_lowest_in_every_method": true, "energy_of_each_added_molecule_eV": {"from 2.29 to 4.58 per nm²": {"rev-vdW-DF2": -2.4, "r²SCAN+rVV10": -2.5, "optB88-vdW": -2.8, "BEEF-vdW": -1.4}}, "note": "An added molecule's energy is a small difference between two layers, which magnifies their errors several times."}, "structure_of_one_layer": {"molecules_per_nm²": 4.58, "cell_Å": [[6.265, 3.678, 0.0], [-5.605, 3.678, 0.0], [0.0, 0.0, 42.0]], "atoms_Å": ["O -3.95 3.17 1.00 held", "O 4.99 4.09 1.45 held", "O -1.22 4.18 1.55 held", "Hf -2.43 2.31 1.90 held", "O 2.56 4.31 1.95 held", "Hf 3.79 2.56 2.16 held", "Hf 0.65 3.77 2.45 held", "O 1.77 1.99 2.14 held", "Hf -5.03 3.99 2.42 held", "O 0.22 5.78 2.94 held", "O -0.57 2.21 3.15 held", "O -3.36 3.06 3.49 held", "O 3.73 2.89 4.13", "O 1.03 3.85 4.51", "O 0.23 0.26 4.74", "Hf -0.12 5.71 5.06", "O -1.39 4.09 5.23", "Hf -0.29 2.25 5.27", "Hf -3.34 3.48 5.49", "O -2.23 1.67 5.54", "Hf 2.79 3.77 5.76", "O 1.77 1.82 6.01", "O 1.64 5.59 6.30", "O 4.48 2.89 6.63", "O -0.28 2.60 7.32", "O -3.01 3.60 7.67", "O 2.40 3.63 7.87", "Hf 1.41 1.70 8.11", "O -5.41 3.77 8.46", "Hf 1.95 5.63 8.47", "Hf 4.49 3.26 8.68", "O -0.03 5.03 8.61", "Hf -1.25 3.43 8.96", "O -2.29 1.55 9.08", "O -2.48 5.34 9.44", "O 0.48 2.54 9.78", "O 3.68 5.26 12.30", "P 4.53 6.58 12.44", "O 5.91 6.17 13.05", "O 4.62 7.29 11.09", "C 3.78 7.63 13.68", "C 3.71 7.00 15.07", "C 2.97 7.91 16.06", "C 2.95 7.37 17.49", "C 2.24 8.31 18.46", "C 2.25 7.82 19.91", "C 1.55 8.77 20.88", "C 1.59 8.28 22.32", "C 0.91 9.24 23.31", "C 0.98 8.73 24.72", "C 1.57 9.36 25.74", "H 6.76 5.56 10.54", "H 2.77 7.88 13.29", "H 4.34 8.58 13.70", "H 3.21 6.02 15.02", "H 4.73 6.80 15.44", "H 3.44 8.91 16.05", "H 1.93 8.07 15.70", "H 2.46 6.38 17.51", "H 3.99 7.20 17.83", "H 2.72 9.31 18.42", "H 1.20 8.47 18.13", "H 3.29 7.66 20.23", "H 1.77 6.82 19.96", "H 2.03 9.77 20.82", "H 0.50 8.92 20.56", "H 2.64 8.12 22.64", "H 1.12 7.29 22.39", "H -0.15 9.37 23.01", "H 1.37 10.24 23.26", "H 0.52 7.75 24.90", "H 2.06 10.33 25.61", "H 1.61 8.92 26.74", "O -0.63 6.73 10.76", "P 0.74 6.67 11.44", "O 1.76 5.82 10.59", "O 1.35 8.08 11.67", "C 0.60 5.87 13.05", "C -0.15 6.71 14.09", "C -0.12 6.11 15.50", "C -0.82 7.03 16.51", "C -0.81 6.51 17.94", "C -1.50 7.46 18.91", "C -1.51 6.99 20.37", "C -2.22 7.98 21.29", "C -2.28 7.55 22.76", "C -3.06 8.52 23.60", "C -2.63 9.12 24.71", "H 0.77 9.06 12.51", "H 1.63 5.69 13.39", "H 0.16 4.88 12.90", "H 0.29 7.72 14.14", "H -1.20 6.87 13.77", "H -0.58 5.11 15.51", "H 0.93 5.96 15.81", "H -0.34 8.03 16.48", "H -1.87 7.19 16.18", "H -1.29 5.52 17.99", "H 0.24 6.34 18.27", "H -2.55 7.63 18.58", "H -1.02 8.46 18.86", "H -2.00 6.01 20.44", "H -0.47 6.83 20.72", "H -3.25 8.15 20.93", "H -1.72 8.97 21.23", "H -1.26 7.43 23.17", "H -2.75 6.54 22.81", "H -4.07 8.76 23.22", "H -1.64 8.93 25.12", "H -3.25 9.84 25.24", "H -2.51 5.35 10.42", "H -3.27 1.65 11.55"]}, "run_times": ["rev-vdW-DF2 relaxation of a molecule in VASP, with the learned potential PET-MAD-S choosing the steps, 3 runs (38 atoms): 414 to 546 s each on 32 vCPUs (AMD EPYC, Intel Xeon).", "single points of a molecule in VASP, in rev-vdW-DF2, optB88-vdW, BEEF-vdW (38 atoms): 464 s on 32 vCPUs (AMD EPYC).", "single points of a molecule in VASP, in r²SCAN+rVV10 (38 atoms): 563 s on 32 vCPUs (AMD EPYC).", "search over packings with the learned potential PET-MAD-S and D3, 10 runs (62 to 112 atoms): 637 to 1,607 s each on 32 vCPUs (AMD EPYC, Intel Xeon).", "rev-vdW-DF2 relaxation in VASP, with the learned potential PET-MAD-S choosing the steps, 6 runs (74 to 112 atoms): 497 to 870 s each on 32 vCPUs (AMD EPYC, Intel Xeon).", "rev-vdW-DF2 relaxation in VASP, with the learned potential PET-MAD-S choosing the steps, 3 runs (36 atoms): 759 to 1,187 s each on 16 vCPUs (AMD EPYC, Intel Xeon).", "single points in VASP, in rev-vdW-DF2, optB88-vdW, BEEF-vdW, 2 runs (74 to 112 atoms): 570 to 594 s each on 32 vCPUs (AMD EPYC).", "single points in VASP, in r²SCAN+rVV10, 3 runs (36 to 112 atoms): 738 to 1,329 s each on 32 vCPUs (AMD EPYC).", "single points in VASP, in rev-vdW-DF2, with spin, 2 runs (74 to 112 atoms): 571 to 729 s each on 32 vCPUs (AMD EPYC).", "single points in VASP, in rev-vdW-DF2, optB88-vdW, BEEF-vdW (36 atoms): 1,134 s on 16 vCPUs (AMD EPYC).", "search over packings with the learned potential PET-MAD-S and D3, 10 runs (49 to 74 atoms): 281 to 575 s each on 16 vCPUs (AMD EPYC, Intel Xeon)."]}